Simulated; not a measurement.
{"material": "Fm-3m Au(100) on P2₁/c NdSe₂(100)", "family": "metals on semiconductors and insulators", "design": {"substrate": "NdSe2", "film": "Au", "fit": 1}, "method": "One abrupt interface between two stoichiometric slabs in vacuum, at 0 K, with the film strained to the substrate. Indices are on the axes of each space group's standard setting. Each crystal was relaxed beforehand in r²SCAN+rVV10 in VASP. The learned potential PET-MAD ranked its faces and endings, and with D3 chose the arrangement, and but for magnetic metals and some other magnets set the film's thinning and inner displacements and each slab's far face, which DFT holds as they are. r²SCAN+rVV10 in our DFT code (PAW, 480 eV, dipole correction) relaxed up to 6 Å on each side of the interface, and the same atoms of each slab alone, for up to three pairs of endings. The values are those of the pair with the highest work of separation less the cost of its two cuts, which is the potential's less what the bare slabs gain in DFT. Band edges are those of the unstrained bulk crystals in HSE06, plus any spin–orbit shift from r²SCAN in VASP, lined up by the atoms' potentials in each slab's middle, and followed to the interface along any field there.", "check_against_measurements": {"summary": "The barriers were compared with published measurements on 249 pairs, whatever face was measured and with a pair's two barriers related by its measured gap, and were 0.45 eV off for electrons and 0.53 for holes (root mean square), with the largest misses on wide gaps. Their differences between two substrates under one metal beat predicting none, though for electrons only narrowly without the gaps of over 5 eV, but those between two metals on one substrate didn't: they were 0.44 eV off against 0.38, though 70% of those measured at 0.2 eV or more had the right sign. The works were compared with those of 62 pairs, mostly from liquid drops on ceramics or glass and then raised by 28% (the median by which the solid metals' calculated surface energies exceed their liquids' measured surface tensions), and were 0.76 J/m² too high on average, most of all on nitrides, SiC and diamond, and their differences were worse than predicting none (1.04 against 0.54 J/m²). The dipole is unchecked. Where two metals' barriers were calculated to differ by 0.65 eV or more, the measured difference was typically a third of that, so a ranking of metals is the calculation's, and may not hold in real contacts. The 25 electron barriers that were calculated at 0.6 eV or less, with 1.5 eV or more for holes, were 0.5 eV too low on average. About a fifth of the library was added after this comparison: most of its magnets, ordered alloys and semimetals, every crystal of over 24 atoms, and those with Pr, Nd or a noble gas. Eleven electron barriers with those metals, seven of them Cr's, were then 0.77 eV off, or 0.43 without Cr on BN, which was 2.2 eV too low. Three more were stopped unfinished.", "properties": {"electron barrier": {"bar": "missed, with an error in a change of substrate of 0.63 eV, against a bar of 0.40 and 1.31 for predicting no change", "least_change_taken_as_resolved": "0.65 eV"}, "hole barrier": {"bar": "missed, with an error in a change of substrate of 0.80 eV, against a bar of 0.40 and 1.71 for predicting no change", "least_change_taken_as_resolved": "0.8 eV"}}, "failed": {"a barrier's change between two metals on one substrate": "an error of 0.44 eV, against a bar of 0.40 and 0.38 for predicting no change", "work of separation": "an error in a change of 1.04 J/m², against a bar of 0.45 and 0.54 for predicting no change"}}, "warnings": ["The 4f electrons of Nd are held in the core, as for a trivalent atom, by pslibrary's PAW files with an added f projector that was set by agreement with VASP.", "In real NdSe₂, 4f levels can lie inside this gap, which may then be narrower, and neither code has them.", "Nothing tests how far the two crystals would react in time, or whether this interface could be grown. Other faces, endings or oxygen contents can give very different values."], "caution": "Some of these results are doubtful; see the notes after them.", "substrate": {"formula": "NdSe2", "space_group": "P2_1/c", "lattice_lengths_A": [8.487, 4.184, 8.402], "face": "(100)", "cells_in_the_ending": 1, "outer_planes_before_relaxing": "Se₂, Nd₂ at 0.8 Å", "on_the_relaxed_bare_face": "each element's outermost atom lies at a depth of 0.0 Å for Se and 0.9 Å for Nd", "hse06_gap_eV": 0.44, "r2scan_rvv10_gap_without_spin_orbit_coupling_eV": 0.17, "spin_orbit_coupling_included": true, "bare_ionisation_energy_eV": 5.45, "bare_electron_affinity_eV": 5.0}, "film": {"formula": "Au", "space_group": "Fm-3m", "lattice_lengths_A": [4.112, 4.112, 4.112], "face": "(100)", "cells_in_the_ending": 1, "outer_planes_before_relaxing": "Au, Au at 2.1 Å", "note": "The lattice lengths are the unstrained crystal's, and the bare levels the strained film's.", "bare_work_function_eV": 5.25}, "fit": "4 cells of Au(100) on 1 of NdSe₂(100), with [001] along [010], in 35.2 Å² and 60 atoms; the film is strained by +2.2% and +1.8% in the plane and −3.7% along its normal", "values": {"electron_barrier_eV": -0.16, "hole_barrier_eV": 0.6, "work_of_separation_J_per_m2": 1.2, "shortest_distance_across_A": 2.7, "interface_dipole_eV": 0.41}, "standard_errors": {"electron_barrier_eV": 0.2, "hole_barrier_eV": 0.2, "interface_dipole_eV": 0.2}, "definitions": {"electron_barrier_eV": "The substrate's conduction edge less the Fermi level.", "hole_barrier_eV": "The Fermi level less the substrate's valence edge.", "work_of_separation_J_per_m2": "The energy to part the interface into two relaxed slabs, with the film still strained.", "shortest_distance_across_A": "The shortest distance between an atom of the substrate and one of the film.", "interface_dipole_eV": "How far joining raises the film's levels against the substrate's, from where a common vacuum level puts them.", "standard_errors": "Rough allowances for tied endings, a field in a slab, charge in r²SCAN's bands or a semimetal's gap on the k-mesh. They aren't statistical, and leave out the method's own error."}, "search": ["the learned potential PET-MAD, with D3's dispersion, relaxed 32 placings, and has a work of separation of 1.23 J/m² for this one", "NdSe₂ ends, before relaxing and in one cell of its face, in Se₂, Nd₂ at 0.8 Å", "the potential has no spin, and was given La in place of Nd"], "other_endings": [], "bonding": "shortest distance across 2.70 Å (Au–Se, the film's atom first); contacts within 1.17 times their covalent radii and 0.7 Å of both atoms' shortest: Au–Se 11.4 per nm² at 2.70–2.77 Å, Au–Nd 11.4 per nm² at 3.29–3.32 Å", "structure": {"cell_A": [[4.184, 0.0, 0.0], [0.0, 8.402, 0.0], [0.0, 0.0, 50.4]], "symbols": "Se Se Nd Nd Se Se Se Se Nd Nd Se Se Se Se Nd Nd Se Se Se Se Nd Nd Se Se Se Se Nd Nd Se Se Se Se Nd Nd Se Se Au Au Au Au Au Au Au Au Au Au Au Au Au Au Au Au Au Au Au Au Au Au Au Au", "substrate_atoms": 36, "positions_from_the_learned_potential_A": [[1.09, 7.31, 7.39], [1.0, 3.11, 7.39], [3.27, 5.23, 8.27], [3.01, 1.03, 8.26], [1.33, 5.15, 10.6], [0.76, 0.95, 10.6], [2.86, 3.17, 10.64], [3.42, 7.38, 10.63], [0.92, 3.1, 13.0], [1.17, 7.3, 13.0], [3.11, 1.01, 13.79], [3.17, 5.22, 13.79], [1.07, 7.32, 16.03], [1.02, 3.12, 16.03], [3.26, 5.23, 16.83], [3.02, 1.03, 16.83], [1.34, 5.16, 19.14], [0.76, 0.96, 19.14], [2.85, 3.19, 19.18], [3.43, 7.39, 19.18], [0.92, 3.11, 21.49], [1.17, 7.32, 21.49], [3.11, 1.03, 22.28], [3.17, 5.23, 22.28], [1.07, 7.33, 24.52], [1.02, 3.13, 24.52], [3.26, 5.25, 25.31], [3.02, 1.05, 25.31], [1.36, 5.18, 27.69], [0.74, 0.98, 27.69], [2.91, 3.19, 27.71], [3.37, 7.39, 27.72], [0.96, 3.11, 30.0], [1.13, 7.31, 30.01], [3.11, 1.03, 30.85], [3.16, 5.22, 30.85], [2.09, 8.38, 43.01], [4.18, 8.38, 41.05], [2.09, 8.38, 39.05], [4.17, 8.4, 37.06], [2.08, 8.38, 35.07], [0.04, 8.33, 33.08], [2.09, 4.18, 43.01], [4.18, 4.18, 41.05], [2.09, 4.18, 39.05], [4.17, 4.19, 37.06], [2.08, 4.17, 35.07], [0.04, 4.15, 33.09], [4.18, 2.08, 43.01], [2.08, 2.08, 41.05], [4.18, 2.08, 39.05], [2.1, 2.07, 37.06], [0.0, 2.09, 35.07], [2.04, 2.13, 33.07], [4.18, 6.28, 43.01], [2.08, 6.28, 41.05], [4.18, 6.28, 39.05], [2.1, 6.27, 37.06], [0.0, 6.29, 35.08], [2.05, 6.33, 33.1]], "relaxed_positions_A": [[1.09, 7.31, 7.39], [1.0, 3.11, 7.39], [3.27, 5.23, 8.27], [3.01, 1.03, 8.26], [1.33, 5.15, 10.6], [0.76, 0.95, 10.6], [2.86, 3.17, 10.64], [3.42, 7.38, 10.63], [0.92, 3.1, 13.0], [1.17, 7.3, 13.0], [3.11, 1.01, 13.79], [3.17, 5.22, 13.79], [1.07, 7.32, 16.03], [1.02, 3.12, 16.03], [3.26, 5.23, 16.83], [3.02, 1.03, 16.83], [1.34, 5.16, 19.14], [0.76, 0.96, 19.14], [2.85, 3.19, 19.18], [3.43, 7.39, 19.18], [0.92, 3.11, 21.49], [1.17, 7.32, 21.49], [3.11, 1.03, 22.28], [3.17, 5.23, 22.28], [1.07, 7.33, 24.52], [1.02, 3.13, 24.52], [3.26, 5.25, 25.31], [3.02, 1.05, 25.31], [1.36, 5.19, 27.64], [0.73, 0.98, 27.64], [2.87, 3.2, 27.67], [3.4, 7.4, 27.68], [0.94, 3.12, 29.97], [1.16, 7.32, 29.99], [3.1, 1.05, 30.75], [3.17, 5.23, 30.74], [2.09, 8.38, 42.88], [4.18, 8.38, 40.93], [2.09, 8.38, 38.92], [4.18, 8.39, 36.95], [2.11, 8.41, 34.98], [0.08, 8.29, 32.97], [2.09, 4.18, 42.88], [4.18, 4.18, 40.93], [2.09, 4.18, 38.92], [4.18, 4.18, 36.95], [2.1, 4.19, 34.98], [0.07, 4.13, 32.98], [4.18, 2.08, 42.88], [2.09, 2.08, 40.93], [4.18, 2.08, 38.92], [2.09, 2.08, 36.95], [-0.02, 2.07, 34.97], [2.0, 2.16, 32.95], [4.18, 6.28, 42.88], [2.09, 6.28, 40.93], [4.18, 6.28, 38.92], [2.09, 6.28, 36.95], [-0.01, 6.27, 35.0], [2.03, 6.35, 33.0]], "largest_force_eV_per_A": 0.025}, "notes_on_the_results": {"known_limit": "Against measurements of liquid metals on crystals with a gap, this method's works of separation did worse than predicting no change. They are those of ideal, clean faces, and can be many times the measured ones, above all on diamond, SiC and nitrides. ", "warnings": ["The Fermi level has reached r²SCAN's own conduction band, whose carriers hold it back, so the barriers are less sure. The edges are read just behind the relaxed atoms.", "A negative barrier's size isn't reliable, since the edges were corrected after the charge had settled, and the k-mesh misses the band's extremum. It means that there is little or no barrier, and that the other is about the gap."]}, "run_times": ["structure search with the learned potential PET-MAD and D3 (60 atoms): 87 s on 16 vCPUs (Intel Xeon).", "r²SCAN+rVV10 potentials and edges of a bulk crystal in our DFT code (12 atoms): 17 s on 16 vCPUs (AMD EPYC).", "HSE06 band edges of a bulk crystal in our DFT code (12 atoms): 132 s on 16 vCPUs (Intel Xeon).", "r²SCAN+rVV10 relaxation of a slab in our DFT code, 3 runs (24 to 60 atoms): 34 to 223 s each on 16 vCPUs (AMD EPYC, Intel Xeon).", "r²SCAN+rVV10 single point of a slab in our DFT code, 3 runs (24 to 60 atoms): 25 to 315 s each on 16 vCPUs (AMD EPYC, Intel Xeon)."]}